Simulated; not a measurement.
{"formula": "V12RhPt3", "space_group": "Pmmm", "property": "a calculation that gave no result", "of": {"calculation": "magnetocrystalline anisotropy", "settings": {"functional": "r2SCAN", "self-consistent": false}}, "method": {"name": "magnetocrystalline anisotropy, for the crystal as relaxed in r²SCAN", "program": "dft"}, "notes": ["The remaining notes are on the crystal's structure and ground state.", "r²SCAN can give a metal moments that are too large, or that the real one lacks, and can choose the wrong order."], "structure": {"cell": {"a": 4.78, "b": 4.779, "c": 9.561}, "sites": [["V", "2i", 0.2519, 0, 0], ["V", "2j", 0.2495, 0, 0.5], ["V", "2r", 0, 0.5, 0.1238], ["V", "2r", 0, 0.5, 0.3734], ["V", "4v", 0.5, 0.2526, 0.2482], ["Rh", "1f", 0.5, 0.5, 0], ["Pt", "1h", 0.5, 0.5, 0.5], ["Pt", "2q", 0, 0, 0.249]], "relaxed_in": "r²SCAN", "starting_structure": "a guess, made by putting other elements into another crystal's structure, and relaxing or resizing it with learned potentials"}, "ground_state": {"method": "r²SCAN", "program": "dft", "energy_above_hull_meV_per_atom": 3, "magnetic_order": "antiferromagnetic"}, "notes_on_the_results": {"notes": ["The anisotropy is not settled, since the spins' response to spin–orbit coupling comes out unstable. An unstable response may be the method's fault, or the calculated collinear order may be no minimum."]}, "run_times": {"this_calculation": ["r²SCAN single point with force-theorem magnetic anisotropy, stopped by an error, 3 runs (16 atoms, 160 k-points, spin-polarised): 2.4 to 5.9 min each on 16 vCPUs (AMD EPYC), summing to 11 min."]}}